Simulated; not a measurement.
{"material": "Fm-3m CaTe(100) on F-43m CdS(110)", "family": "junctions of semiconductors and insulators", "design": {"substrate": "CdS F-43m", "film": "CaTe", "fit": 1}, "method": "One abrupt interface between two stoichiometric slabs in vacuum, at 0 K, with the film strained to the substrate. Indices are on the axes of each space group's standard setting. Each crystal was relaxed beforehand in r²SCAN+rVV10 in VASP. The learned potential PET-MAD ranked its faces and endings, and with D3 chose the arrangement, and but for magnetic metals and some other magnets set the film's thinning and inner displacements and each slab's far face, which DFT holds as they are. r²SCAN+rVV10 in our DFT code (PAW, 480 eV, dipole correction) relaxed up to 6 Å on each side of the interface, and the same atoms of each slab alone, for up to three pairs of endings. The values are those of the pair with the highest work of separation less the cost of its two cuts, which is the potential's less what the bare slabs gain in DFT. Band edges are those of the unstrained bulk crystals in HSE06, plus any spin–orbit shift from r²SCAN in VASP, lined up by the atoms' potentials in each slab's middle, and followed to the interface along any field there.", "check_against_measurements": {"summary": "The valence offsets were compared with published measurements on 103 pairs, whatever face was measured, and the conduction offsets on 40, many of them derived from measured gaps. They were 0.91 and 0.93 eV off (root mean square). Half of the valence offsets were within 0.38 eV, but 19 missed by over 1 eV, and the worst by 3.9 eV. Sorted afterwards, those with a face that is said to be made neutral by a partly filled plane, or with a warning of a field, did no better than predicting no change, and those with a gap of over 6 eV were about 1.2 eV off. The work and the dipole are unchecked. About a fifth of the library was added after this comparison: most of its magnets, ordered alloys and semimetals, every crystal of over 24 atoms, and those with Pr, Nd or a noble gas.", "properties": {"valence offset": {"bar": "missed, with a mean error in a change of 0.92 eV, against a bar of 0.35 and 1.76 for predicting no change", "least_change_taken_as_resolved": "0.95 eV"}, "conduction offset": {"bar": "missed, with a mean error in a change of 0.70 eV, against a bar of 0.35 and 1.42 for predicting no change", "least_change_taken_as_resolved": "0.95 eV"}}}, "known_limit": "Our DFT code often warns that a k-mesh, which is shifted off Γ, lacks the crystal's symmetry. For 107 bulk crystals with that warning, the HSE06 gaps were within 0.1 eV of VASP's. Its effect on the slabs is untested.", "warnings": ["Nothing tests how far the two crystals would react in time, or whether this interface could be grown. Other faces, endings or oxygen contents can give very different values."], "substrate": {"formula": "CdS", "space_group": "F-43m", "lattice_lengths_A": [5.862, 5.862, 5.862], "face": "(110)", "cells_in_the_ending": 1, "outer_planes_before_relaxing": "CdS, CdS at 2.1 Å", "on_the_relaxed_bare_face": "each element's outermost atom lies at a depth of 0.0 Å for S and 0.7 Å for Cd", "hse06_gap_eV": 2.11, "r2scan_rvv10_gap_without_spin_orbit_coupling_eV": 1.5, "spin_orbit_coupling_included": true, "bare_ionisation_energy_eV": 6.7, "bare_electron_affinity_eV": 4.59}, "film": {"formula": "CaTe", "space_group": "Fm-3m", "lattice_lengths_A": [6.36, 6.36, 6.36], "face": "(100)", "cells_in_the_ending": 1, "outer_planes_before_relaxing": "CaTe, CaTe at 3.2 Å", "on_the_relaxed_bare_face": "each element's outermost atom lies at a depth of 0.0 Å for Te and 0.2 Å for Ca", "note": "The lattice lengths are the unstrained crystal's, and the bare levels the strained film's.", "hse06_gap_eV": 2.02, "r2scan_rvv10_gap_without_spin_orbit_coupling_eV": 1.9, "spin_orbit_coupling_included": true, "bare_ionisation_energy_eV": 4.67, "bare_electron_affinity_eV": 2.65}, "fit": "6 cells of CaTe(100) on 5 of CdS(110), with [01-3] along [1-11], in 121.5 Å² and 182 atoms; the film is strained by +3.0% and −2.8% in the plane and +0.2% along its normal", "values": {"valence_offset_eV": 1.04, "conduction_offset_eV": 0.95, "work_of_separation_J_per_m2": 0.4, "shortest_distance_across_A": 2.78, "interface_dipole_eV": -0.99, "alignment": "staggered (type II), with the lower conduction edge in CdS and the higher valence edge in CaTe"}, "standard_errors": {}, "definitions": {"valence_offset_eV": "The film's valence edge less the substrate's.", "conduction_offset_eV": "The film's conduction edge less the substrate's.", "work_of_separation_J_per_m2": "The energy to part the interface into two relaxed slabs, with the film still strained.", "shortest_distance_across_A": "The shortest distance between an atom of the substrate and one of the film.", "interface_dipole_eV": "How far joining raises the film's levels against the substrate's, from where a common vacuum level puts them."}, "search": ["the learned potential PET-MAD, with D3's dispersion, relaxed 32 placings, and has a work of separation of 0.44 J/m² for this one", "CdS ends, before relaxing and in one cell of its face, in CdS, CdS at 2.1 Å", "CaTe ends, before relaxing and in one cell of its face, in CaTe, CaTe at 3.2 Å"], "other_endings": [], "bonding": "shortest distance across 2.78 Å (Ca–S, the film's atom first); contacts within 1.17 times their covalent radii and 0.7 Å of both atoms' shortest: Ca–S 4.1 per nm² at 2.78–3.24 Å, Te–Cd 3.3 per nm² at 2.94–3.04 Å, Ca–Cd 2.5 per nm² at 3.40–3.74 Å", "structure": {"cell_A": [[-8.29, 5.862, 0.0], [-4.145, -11.724, 0.0], [0.0, 0.0, 53.76]], "symbols": "Cd S Cd S Cd S Cd S Cd S Cd S Cd S Cd S Cd S Cd S Cd S Cd S Cd S Cd S Cd S Cd S Cd S Cd S Cd S Cd S Cd S Cd S Cd S Cd S Cd S Cd S Cd S Cd S Cd S Cd S Cd S Cd S Cd S Cd S Cd S Cd S Cd S Cd S Cd S Cd S Cd S Cd S Cd S Cd S Cd S Cd S Cd S Cd S Cd S Cd S Cd S Cd S Cd S Cd S Cd S Ca Te Ca Te Ca Te Ca Te Ca Te Ca Te Ca Te Ca Te Ca Te Ca Te Ca Te Ca Te Ca Te Ca Te Ca Te Ca Te Ca Te Ca Te Ca Te Ca Te Ca Te Ca Te Ca Te Ca Te Ca Te Ca Te Ca Te Ca Te Ca Te Ca Te Ca Te Ca Te Ca Te Ca Te Ca Te Ca Te", "substrate_atoms": 110, "positions_from_the_learned_potential_A": [[-8.28, -5.42, 7.75], [-6.21, -4.27, 7.1], [-6.21, -2.9, 9.2], [-8.28, -1.44, 9.36], [-8.29, -5.81, 11.43], [-6.21, -4.35, 11.34], [-6.22, -2.93, 13.44], [-8.29, -1.47, 13.44], [-8.29, -5.86, 15.51], [-6.22, -4.4, 15.51], [-6.22, -2.93, 17.59], [-8.29, -1.47, 17.59], [-8.29, -5.86, 19.66], [-6.22, -4.4, 19.66], [-6.22, -2.93, 21.73], [-8.29, -1.47, 21.73], [-8.28, -5.89, 23.76], [-6.26, -4.35, 23.83], [-6.15, -2.82, 25.9], [-8.26, -1.37, 25.85], [-8.29, -5.31, 27.22], [-6.11, -4.41, 27.84], [-8.28, 0.44, 7.75], [-6.21, 1.59, 7.1], [-6.21, 2.96, 9.2], [-8.28, 4.42, 9.36], [-8.29, 0.05, 11.43], [-6.21, 1.51, 11.34], [-6.22, 2.93, 13.44], [-8.29, 4.4, 13.44], [-8.29, 0.0, 15.51], [-6.22, 1.47, 15.51], [-6.22, 2.93, 17.59], [-8.29, 4.4, 17.59], [-8.29, 0.0, 19.66], [-6.22, 1.47, 19.66], [-6.22, 2.93, 21.73], [-8.29, 4.4, 21.73], [-8.25, 0.05, 23.75], [-6.22, 1.55, 23.86], [-6.28, 2.76, 26.12], [-8.25, 4.42, 26.15], [-8.61, 0.2, 27.82], [-6.27, 1.09, 28.03], [-4.14, -5.42, 7.75], [-2.06, -4.27, 7.1], [-2.07, -2.9, 9.2], [-4.14, -1.44, 9.36], [-4.14, -5.81, 11.43], [-2.07, -4.35, 11.34], [-2.07, -2.93, 13.44], [-4.15, -1.47, 13.44], [-4.15, -5.86, 15.51], [-2.07, -4.4, 15.51], [-2.07, -2.93, 17.59], [-4.15, -1.47, 17.59], [-4.15, -5.86, 19.66], [-2.07, -4.4, 19.66], [-2.07, -2.93, 21.73], [-4.15, -1.47, 21.73], [-4.16, -5.74, 23.71], [-2.04, -4.36, 23.81], [-2.1, -2.9, 25.89], [-4.1, -1.38, 25.82], [-4.35, -6.18, 27.66], [-2.49, -4.42, 27.83], [-4.14, 0.44, 7.75], [-6.21, -10.13, 7.1], [-6.21, -8.76, 9.2], [-8.28, -7.31, 9.36], [-4.14, 0.05, 11.43], [-6.21, -10.21, 11.34], [-6.22, -8.79, 13.44], [-8.29, -7.33, 13.44], [-4.15, 0.0, 15.51], [-2.07, 1.47, 15.51], [-6.22, -8.79, 17.59], [-8.29, -7.33, 17.59], [-4.15, 0.0, 19.66], [-2.07, 1.47, 19.66], [-6.22, -8.79, 21.73], [-8.29, -7.33, 21.73], [-4.19, 0.06, 23.73], [-2.04, 1.39, 23.76], [-6.32, -8.83, 25.77], [-8.41, -7.37, 25.88], [-3.93, -0.02, 27.91], [-6.15, -10.1, 27.92], [-4.14, -11.28, 7.75], [-10.36, -4.27, 7.1], [-10.36, -2.9, 9.2], [-4.14, -7.31, 9.36], [-4.14, -11.68, 11.43], [-10.36, -4.35, 11.34], [-10.36, -2.93, 13.44], [-4.15, -7.33, 13.44], [0.0, 0.0, 15.51], [-10.36, -4.4, 15.51], [-10.36, -2.93, 17.59], [-4.15, -7.33, 17.59], [0.0, 0.0, 19.66], [-10.36, -4.4, 19.66], [-10.36, -2.93, 21.73], [-4.15, -7.33, 21.73], [-8.29, 5.72, 23.9], [-10.38, -4.49, 23.74], [-10.3, -2.81, 25.6], [-4.21, -7.46, 25.59], [-12.21, -5.4, 27.87], [-10.18, -3.88, 27.88], [-9.2, 0.72, 46.49], [-6.09, -0.26, 46.66], [-6.09, -0.26, 43.45], [-9.2, 0.72, 43.4], [-9.21, 0.72, 40.25], [-6.1, -0.26, 40.25], [-6.1, -0.26, 37.06], [-9.21, 0.72, 37.06], [-9.23, 0.65, 33.91], [-6.07, -0.2, 33.92], [-6.12, -0.09, 30.72], [-9.21, 0.52, 30.83], [-11.27, -5.15, 46.49], [-8.16, -6.12, 46.66], [-8.16, -6.12, 43.45], [-11.27, -5.14, 43.4], [-11.28, -5.14, 40.25], [-8.17, -6.12, 40.25], [-8.17, -6.12, 37.06], [-11.28, -5.14, 37.06], [-11.33, -5.19, 33.91], [-8.13, -6.08, 33.95], [-8.05, -6.0, 30.87], [-11.43, -5.38, 30.79], [-5.05, -7.1, 46.49], [-10.23, -2.21, 46.66], [-10.23, -2.21, 43.45], [-5.06, -7.1, 43.4], [-5.06, -7.1, 40.25], [-10.24, -2.21, 40.25], [-10.24, -2.21, 37.06], [-5.06, -7.1, 37.06], [-4.99, -7.07, 33.83], [-10.28, -2.28, 33.87], [-10.2, -2.48, 30.59], [-4.91, -7.1, 30.45], [-7.12, -3.19, 46.49], [-4.02, -4.17, 46.66], [-4.01, -4.17, 43.45], [-7.13, -3.19, 43.4], [-7.13, -3.19, 40.25], [-4.03, -4.17, 40.25], [-4.03, -4.17, 37.06], [-7.13, -3.19, 37.06], [-7.09, -3.14, 33.92], [-4.0, -4.15, 33.8], [-4.08, -4.1, 30.3], [-7.15, -3.06, 30.88], [-2.98, -1.24, 46.49], [-8.16, 3.65, 46.66], [-8.16, 3.65, 43.45], [-2.98, -1.23, 43.4], [-2.99, -1.24, 40.25], [-8.17, 3.65, 40.25], [-8.17, 3.65, 37.06], [-2.99, -1.24, 37.06], [-3.03, -1.22, 33.82], [-8.23, 3.6, 33.91], [-8.14, 3.41, 30.79], [-3.06, -1.2, 30.49], [-5.05, 2.67, 46.49], [-6.09, -10.03, 46.66], [-6.09, -10.03, 43.45], [-5.06, 2.67, 43.4], [-5.06, 2.67, 40.25], [-6.1, -10.03, 40.25], [-6.1, -10.03, 37.06], [-5.06, 2.67, 37.06], [-5.03, 2.72, 33.91], [-6.09, -10.01, 33.88], [-6.16, -9.96, 30.68], [-4.97, 2.87, 30.85]], "relaxed_positions_A": [[-8.28, -5.42, 7.75], [-6.21, -4.27, 7.1], [-6.21, -2.9, 9.2], [-8.28, -1.44, 9.36], [-8.29, -5.81, 11.43], [-6.21, -4.35, 11.34], [-6.22, -2.93, 13.44], [-8.29, -1.47, 13.44], [-8.29, -5.86, 15.51], [-6.22, -4.4, 15.51], [-6.22, -2.93, 17.59], [-8.29, -1.47, 17.59], [-8.29, -5.86, 19.66], [-6.22, -4.4, 19.66], [-6.22, -2.93, 21.73], [-8.29, -1.47, 21.73], [-8.28, -5.89, 23.77], [-6.26, -4.35, 23.82], [-6.16, -2.82, 25.91], [-8.26, -1.38, 25.85], [-8.3, -5.32, 27.24], [-6.11, -4.43, 27.82], [-8.28, 0.44, 7.75], [-6.21, 1.59, 7.1], [-6.21, 2.96, 9.2], [-8.28, 4.42, 9.36], [-8.29, 0.05, 11.43], [-6.21, 1.51, 11.34], [-6.22, 2.93, 13.44], [-8.29, 4.4, 13.44], [-8.29, 0.0, 15.51], [-6.22, 1.47, 15.51], [-6.22, 2.93, 17.59], [-8.29, 4.4, 17.59], [-8.29, 0.0, 19.66], [-6.22, 1.47, 19.66], [-6.22, 2.93, 21.73], [-8.29, 4.4, 21.73], [-8.25, 0.05, 23.77], [-6.22, 1.56, 23.85], [-6.28, 2.77, 26.13], [-8.25, 4.41, 26.14], [-8.61, 0.18, 27.87], [-6.26, 1.08, 28.02], [-4.14, -5.42, 7.75], [-2.06, -4.27, 7.1], [-2.07, -2.9, 9.2], [-4.14, -1.44, 9.36], [-4.14, -5.81, 11.43], [-2.07, -4.35, 11.34], [-2.07, -2.93, 13.44], [-4.15, -1.47, 13.44], [-4.15, -5.86, 15.51], [-2.07, -4.4, 15.51], [-2.07, -2.93, 17.59], [-4.15, -1.47, 17.59], [-4.15, -5.86, 19.66], [-2.07, -4.4, 19.66], [-2.07, -2.93, 21.73], [-4.15, -1.47, 21.73], [-4.16, -5.74, 23.73], [-2.04, -4.36, 23.8], [-2.1, -2.9, 25.89], [-4.1, -1.39, 25.81], [-4.33, -6.2, 27.68], [-2.48, -4.43, 27.82], [-4.14, 0.44, 7.75], [-6.21, -10.13, 7.1], [-6.21, -8.76, 9.2], [-8.28, -7.31, 9.36], [-4.14, 0.05, 11.43], [-6.21, -10.21, 11.34], [-6.22, -8.79, 13.44], [-8.29, -7.33, 13.44], [-4.15, 0.0, 15.51], [-2.07, 1.47, 15.51], [-6.22, -8.79, 17.59], [-8.29, -7.33, 17.59], [-4.15, 0.0, 19.66], [-2.07, 1.47, 19.66], [-6.22, -8.79, 21.73], [-8.29, -7.33, 21.73], [-4.19, 0.06, 23.75], [-2.05, 1.39, 23.75], [-6.32, -8.83, 25.78], [-8.4, -7.38, 25.86], [-3.93, -0.02, 27.93], [-6.16, -10.11, 27.92], [-4.14, -11.28, 7.75], [-10.36, -4.27, 7.1], [-10.36, -2.9, 9.2], [-4.14, -7.31, 9.36], [-4.14, -11.68, 11.43], [-10.36, -4.35, 11.34], [-10.36, -2.93, 13.44], [-4.15, -7.33, 13.44], [0.0, 0.0, 15.51], [-10.36, -4.4, 15.51], [-10.36, -2.93, 17.59], [-4.15, -7.33, 17.59], [0.0, 0.0, 19.66], [-10.36, -4.4, 19.66], [-10.36, -2.93, 21.73], [-4.15, -7.33, 21.73], [-8.29, 5.73, 23.92], [-10.38, -4.49, 23.73], [-10.3, -2.82, 25.6], [-4.21, -7.46, 25.57], [-12.22, -5.41, 27.91], [-10.19, -3.89, 27.87], [-9.19, 0.71, 46.5], [-6.08, -0.26, 46.67], [-6.08, -0.26, 43.47], [-9.2, 0.72, 43.41], [-9.2, 0.71, 40.26], [-6.09, -0.26, 40.26], [-6.09, -0.26, 37.07], [-9.2, 0.71, 37.07], [-9.23, 0.64, 33.94], [-6.07, -0.22, 33.92], [-6.11, -0.1, 30.75], [-9.2, 0.52, 30.83], [-11.26, -5.15, 46.5], [-8.16, -6.13, 46.67], [-8.16, -6.13, 43.47], [-11.27, -5.15, 43.41], [-11.28, -5.15, 40.26], [-8.17, -6.13, 40.26], [-8.17, -6.13, 37.07], [-11.28, -5.15, 37.07], [-11.32, -5.2, 33.94], [-8.13, -6.09, 33.95], [-8.06, -6.01, 30.9], [-11.42, -5.38, 30.79], [-5.05, -7.1, 46.5], [-10.23, -2.22, 46.67], [-10.23, -2.22, 43.47], [-5.05, -7.1, 43.41], [-5.06, -7.1, 40.26], [-10.24, -2.22, 40.26], [-10.24, -2.22, 37.07], [-5.06, -7.1, 37.07], [-5.0, -7.08, 33.87], [-10.28, -2.29, 33.87], [-10.19, -2.47, 30.62], [-4.92, -7.11, 30.43], [-7.12, -3.19, 46.5], [-4.01, -4.17, 46.67], [-4.01, -4.17, 43.47], [-7.13, -3.19, 43.41], [-7.13, -3.19, 40.26], [-4.02, -4.17, 40.26], [-4.02, -4.17, 37.07], [-7.13, -3.19, 37.07], [-7.1, -3.15, 33.94], [-4.0, -4.16, 33.78], [-4.09, -4.1, 30.34], [-7.15, -3.07, 30.87], [-2.97, -1.24, 46.5], [-8.16, 3.64, 46.67], [-8.16, 3.64, 43.47], [-2.98, -1.24, 43.41], [-2.99, -1.24, 40.26], [-8.17, 3.64, 40.26], [-8.17, 3.64, 37.07], [-2.99, -1.24, 37.07], [-3.03, -1.23, 33.87], [-8.23, 3.6, 33.91], [-8.12, 3.42, 30.82], [-3.05, -1.21, 30.48], [-5.05, 2.67, 46.5], [-6.08, -10.03, 46.67], [-6.08, -10.03, 43.47], [-5.05, 2.67, 43.41], [-5.06, 2.67, 40.26], [-6.09, -10.03, 40.26], [-6.09, -10.03, 37.07], [-5.06, 2.67, 37.07], [-5.03, 2.71, 33.93], [-6.08, -10.01, 33.88], [-6.16, -9.96, 30.7], [-4.97, 2.85, 30.85]], "largest_force_eV_per_A": 0.062}, "run_times": ["structure search with the learned potential PET-MAD and D3 (182 atoms): 168 s on 16 vCPUs (Intel Xeon).", "r²SCAN+rVV10 potentials and edges of a bulk crystal in our DFT code, 2 runs (2 atoms): 4 to 13 s each on 16 vCPUs (AMD EPYC, Intel Xeon).", "HSE06 band edges of a bulk crystal in our DFT code, 2 runs (2 atoms): 4 to 7 s each on 16 vCPUs (AMD EPYC, Intel Xeon).", "r²SCAN+rVV10 relaxation of a slab in our DFT code, 3 runs (72 to 182 atoms): 48 to 439 s each on 16 vCPUs (AMD EPYC).", "r²SCAN+rVV10 single point of a slab in our DFT code, 3 runs (72 to 182 atoms): 52 to 399 s each on 16 vCPUs (AMD EPYC, Intel Xeon)."]}